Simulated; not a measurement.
{"series": "The ideal strength of LiNbO3-type crystals in biaxial tension in (0 0 0 1)", "what_changes": "the crystal", "about": "These values are gathered from the members' own records, and the series may have further members that aren't given here. A pair of members is compared in the methods that have both. The methods disagree on it if two put it in opposite orders, each by more than any stated margin, and it's otherwise too close to tell if one is within that margin. Signs are counted likewise. A percentage is null where the mean size is within the margin. Agreement between methods doesn't show that they're right.", "quantities": [{"quantity": "the peak stress, in GPa", "methods_and_checks": ["The ideal strength is the first peak of the true stress against the engineering strain, along a path that keeps the cell's periodicity and the symmetry that the load leaves. It is an upper bound for a crystal with no defects, and real ones usually fail far below it. Each functional followed its own path in VASP 6.6.1 (a patched build), but any value of HSE06's is an estimate from a single point. Values of this sort haven't been checked against measurements."], "members": [{"member": "LiNbO3-type LiNbO3", "note": "In r²SCAN the path becomes unstable at about 5.5% strain and 9.3 GPa, which is 78% of its highest stress, by a long elastic wave that runs along about (0, -0.5, 0.9) in x, y and z and moves the atoms along (1, 0, 0). Beyond that the crystal would leave this path. It may fail there, or turn into a less symmetric form that carries more, which wasn't followed.", "r2SCAN": 11.9, "PBEsol": 10.7, "RPBE": 7.14, "HSE06": 8.9}, {"member": "LiNbO3-type LiTaO3", "note": "In r²SCAN the path becomes unstable at very roughly 6.2% strain and 11.0 GPa, which is 41% of its highest stress, by a long elastic wave that runs along about (-0.1, -0.1, 1) in x, y and z and moves the atoms along (-0.9, -0.5, 0), or else by a phonon at Γ, which is imaginary in the same test. The tests place it only between 10.9 and 12.7 GPa. Beyond that the crystal would leave this path. It may fail there, or turn into a less symmetric form that carries more, which wasn't followed. In r²SCAN the structure changes abruptly, or the stress dips, just past 10.0% strain and 13.2 GPa, so its highest stress may be another form's. In RPBE the structure changes abruptly, or the stress dips, just past 8.0% strain and 8.38 GPa, so its highest stress may be another form's. The functionals peak at very different strains, so they may not fail in the same way.", "r2SCAN": 26.8, "PBEsol": 11.6, "RPBE": 20.5, "HSE06": 27.0}], "agreement": {"margin": 0.2, "all methods": {"on_each_member's_sign": {"agree": 2, "disagree": 0}, "on_each_pair's_order": {"agree": 1, "disagree": 0}}, "PBEsol against r2SCAN": {"on_each_member's_sign": {"agree": 2, "disagree": 0}, "on_each_pair's_order": {"agree": 1, "disagree": 0}, "mean_difference": -8.2, "mean_absolute_difference_as_percent_of_the_mean_size": 42.4, "mean_absolute_difference_in_changes_between_members_as_percent_of_their_mean_size": 94.0}, "RPBE against r2SCAN": {"on_each_member's_sign": {"agree": 2, "disagree": 0}, "on_each_pair's_order": {"agree": 1, "disagree": 0}, "mean_difference": -5.53, "mean_absolute_difference_as_percent_of_the_mean_size": 28.6, "mean_absolute_difference_in_changes_between_members_as_percent_of_their_mean_size": 10.3}, "HSE06 against r2SCAN": {"on_each_member's_sign": {"agree": 2, "disagree": 0}, "on_each_pair's_order": {"agree": 1, "disagree": 0}, "mean_difference": -1.4, "mean_absolute_difference_as_percent_of_the_mean_size": 8.3, "mean_absolute_difference_in_changes_between_members_as_percent_of_their_mean_size": 21.5}}}, {"quantity": "the strain at the peak, in per cent", "methods_and_checks": ["The ideal strength is the first peak of the true stress against the engineering strain, along a path that keeps the cell's periodicity and the symmetry that the load leaves. It is an upper bound for a crystal with no defects, and real ones usually fail far below it. Each functional followed its own path in VASP 6.6.1 (a patched build), but any value of HSE06's is an estimate from a single point. Values of this sort haven't been checked against measurements."], "members": [{"member": "LiNbO3-type LiNbO3", "note": "In r²SCAN the path becomes unstable at about 5.5% strain and 9.3 GPa, which is 78% of its highest stress, by a long elastic wave that runs along about (0, -0.5, 0.9) in x, y and z and moves the atoms along (1, 0, 0). Beyond that the crystal would leave this path. It may fail there, or turn into a less symmetric form that carries more, which wasn't followed.", "r2SCAN": 10.0, "PBEsol": 9.0, "RPBE": 8.0}, {"member": "LiNbO3-type LiTaO3", "note": "In r²SCAN the path becomes unstable at very roughly 6.2% strain and 11.0 GPa, which is 41% of its highest stress, by a long elastic wave that runs along about (-0.1, -0.1, 1) in x, y and z and moves the atoms along (-0.9, -0.5, 0), or else by a phonon at Γ, which is imaginary in the same test. The tests place it only between 10.9 and 12.7 GPa. Beyond that the crystal would leave this path. It may fail there, or turn into a less symmetric form that carries more, which wasn't followed. In r²SCAN the structure changes abruptly, or the stress dips, just past 10.0% strain and 13.2 GPa, so its highest stress may be another form's. In RPBE the structure changes abruptly, or the stress dips, just past 8.0% strain and 8.38 GPa, so its highest stress may be another form's. The functionals peak at very different strains, so they may not fail in the same way.", "r2SCAN": 22.0, "PBEsol": 10.0, "RPBE": 20.0}], "agreement": {"margin": 2.0, "all methods": {"on_each_member's_sign": {"agree": 2, "disagree": 0}, "on_each_pair's_order": {"agree": 0, "disagree": 0, "too_close_to_tell": 1}}, "PBEsol against r2SCAN": {"on_each_member's_sign": {"agree": 2, "disagree": 0}, "on_each_pair's_order": {"agree": 0, "disagree": 0, "too_close_to_tell": 1}, "mean_difference": -6.5, "mean_absolute_difference_as_percent_of_the_mean_size": 40.6, "mean_absolute_difference_in_changes_between_members_as_percent_of_their_mean_size": 91.7}, "RPBE against r2SCAN": {"on_each_member's_sign": {"agree": 2, "disagree": 0}, "on_each_pair's_order": {"agree": 1, "disagree": 0}, "mean_difference": -2.0, "mean_absolute_difference_as_percent_of_the_mean_size": 12.5, "mean_absolute_difference_in_changes_between_members_as_percent_of_their_mean_size": 0.0}}}]}